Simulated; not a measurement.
{"series": "A film of a polar (Pca2₁) fluorite-type crystal (001), 8 cation planes thick, at the polar bulk's lattice, between Ti-ended TiN(111) electrodes, polarised upwards, with one O moved from the film's outermost layer into the electrode at the top face", "what_changes": "the film", "about": "These values are gathered from the members' own records, and the series may have further members that aren't given here. A pair of members is compared in the methods that have both. The methods disagree on it if two put it in opposite orders, each by more than any stated margin, and it's otherwise too close to tell if one is within that margin. Signs are counted likewise. A percentage is null where the mean size is within the margin. Agreement between methods doesn't show that they're right.", "quantities": [{"quantity": "the energy to make the defect, in eV", "methods_and_checks": ["Each is a shorted, periodic stack at 0 K, relaxed in r²SCAN+rVV10 in VASP from one domain, with interfaces that the learned potential PET-MAD proposed. The other methods are single points on that structure. The electrodes are strained onto the film, by amounts and in cells that can differ between members. An alloy is one ordered arrangement. A stack with an electrode of pure Fe, Co or Ni has collinear spin, and any other has no spin, even if it's magnetic. A defect can trade electrons with the electrodes, and a charged one is then a sheet of charge, which can cost more than a dilute one would. Against measurements of which electrode takes more oxygen from Hf₀.₅Zr₀.₅O₂, three of four pairs are in the right order, which just misses our mark. TiN rightly comes before RuO₂, Mo and Pt, but W wrongly comes after Pt, by 0.3 eV (9%). Faces of nearly the same energy can have very different barriers, and the search can miss a lower one. Between HfO₂, Hf₀.₅Zr₀.₅O₂ and ZrO₂ on one electrode, beyond the usual shift between those films, 30% of the barriers differed by over 0.25 eV (14% of their mean), and the worst by 2.5 eV, which can reverse the change on switching. So such a difference may come from the face that was found, and not from the film or electrode."], "members": [{"member": "HfO₂", "note": "There is one in 79 Å², and the emptied site is 17.9 Å above the bottom cation plane, the atom is 21.2 Å above the bottom cation plane and it has taken the site of one of the electrode's N, so the energy is that of an exchange, and not of an interstitial. Its cell has 79 Å², with an electrode strained by up to 1%. It has doubts on large moves of the atoms near its defect.", "r²SCAN+rVV10": 0.11, "PBEsol": -0.03, "LDA": -0.19, "RPBE": 0.22}, {"member": "Hf₀.₅Zr₀.₅O₂", "note": "There is one in 79 Å², and the emptied site is 18.7 Å above the bottom cation plane, the atom is 21.2 Å above the bottom cation plane and it has taken the site of one of the electrode's N, so the energy is that of an exchange, and not of an interstitial. Its cell has 79 Å², with an electrode strained by up to 1%. It has doubts on large moves of the atoms near its defect.", "r²SCAN+rVV10": 0.33, "PBEsol": 0.41, "LDA": 0.38, "RPBE": 0.41}, {"member": "ZrO₂", "note": "There is one in 80 Å², and the emptied site is 16.4 Å above the bottom cation plane, the atom is 21.3 Å above the bottom cation plane and it has taken the site of one of the electrode's N, so the energy is that of an exchange, and not of an interstitial. Its cell has 80 Å², with an electrode strained by up to 2%. It has doubts on carriers that may spill into the film in r²SCAN+rVV10, a barrier that electrons in the film probably pin and large moves of the atoms near its defect.", "r²SCAN+rVV10": -0.55, "PBEsol": -0.63, "LDA": -0.67, "RPBE": -0.64}], "agreement": {"margin": 0.05, "all methods": {"on_each_member's_sign": {"agree": 2, "disagree": 1}, "on_each_pair's_order": {"agree": 3, "disagree": 0}}, "PBEsol against r²SCAN+rVV10": {"on_each_member's_sign": {"agree": 2, "disagree": 0, "too_close_to_tell": 1}, "on_each_pair's_order": {"agree": 3, "disagree": 0}, "mean_difference": -0.0467, "mean_absolute_difference_as_percent_of_the_mean_size": 30.3, "mean_absolute_difference_in_changes_between_members_as_percent_of_their_mean_size": 25.0}, "LDA against r²SCAN+rVV10": {"on_each_member's_sign": {"agree": 2, "disagree": 1}, "on_each_pair's_order": {"agree": 3, "disagree": 0}, "mean_difference": -0.123, "mean_absolute_difference_as_percent_of_the_mean_size": 47.5, "mean_absolute_difference_in_changes_between_members_as_percent_of_their_mean_size": 39.8}, "RPBE against r²SCAN+rVV10": {"on_each_member's_sign": {"agree": 3, "disagree": 0}, "on_each_pair's_order": {"agree": 3, "disagree": 0}, "mean_difference": 0.0333, "mean_absolute_difference_as_percent_of_the_mean_size": 28.3, "mean_absolute_difference_in_changes_between_members_as_percent_of_their_mean_size": 22.7}}}]}